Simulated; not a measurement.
{"formula": "Ba28In11", "space_group": "Imm2", "property": "magnetic ground state among collinear orders", "method": {"name": "r²SCAN", "program": "dft", "known_error": "On metals with no moment on V to Ni or in an f shell in our tests, it told rightly whether a magnet has a net moment or is an antiferromagnet in 4 of 7, gave moments to 7 of 18 that have no magnetic order, and made weak magnets' moments several times too large. Its competing phases and elements may have used any of our builds. Put on one zero, their energies agreed within 0.13 meV per atom in nine of ten, but about one magnetic run in fifty ended in another state."}, "notes": ["The moments are spins alone, and a site's is that within a sphere whose radius is about 0.4 of its atom's shortest bond.", "A label such as Ba4 counts that element's sites, in the structure's order.", "The polarisation is averaged over about 0.1 eV."], "caution": "Some of these results are doubtful; see the notes after them.", "structure": {"cell": {"a": 6.08, "b": 70.401, "c": 8.61}, "sites": [["Ba", "2a", 0, 0, 0], ["Ba", "2b", 0, 0.5, 0.1845], ["Ba", "4d", 0, 0.0441, 0.6225], ["Ba", "4d", 0, 0.0596, 0.0753], ["Ba", "4d", 0, 0.1182, 0.7668], ["Ba", "4d", 0, 0.1366, 0.2089], ["Ba", "4d", 0, 0.177, 0.8364], ["Ba", "4d", 0, 0.2246, 0.2175], ["Ba", "4d", 0, 0.2379, 0.7501], ["Ba", "4d", 0, 0.2941, 0.071], ["Ba", "4d", 0, 0.3182, 0.6515], ["Ba", "4d", 0, 0.3537, 0.0293], ["Ba", "4d", 0, 0.4041, 0.6594], ["Ba", "4d", 0, 0.4168, 0.1378], ["Ba", "4d", 0, 0.4696, 0.7902], ["In", "2a", 0, 0, 0.4069], ["In", "4d", 0, 0.0911, 0.4089], ["In", "4d", 0, 0.1794, 0.4291], ["In", "4d", 0, 0.2746, 0.4548], ["In", "4d", 0, 0.3602, 0.4337], ["In", "4d", 0, 0.4578, 0.3929]], "relaxed_in": "r²SCAN", "starting_structure": "a guess, made by putting other elements into another crystal's structure, and relaxing or resizing it with learned potentials"}, "values": {"magnetic_order": "ferromagnetic", "kind_of_order_is_decided_in_this_method": false, "net_moment_μB_per_formula_unit": 1.29, "magnetisation_T": 0.008, "site_moments_μB": {"Ba4": 0.05, "Ba5": 0.05, "Ba9": 0.04, "Ba10": 0.04, "In1": -0.04, "In2": -0.22, "In3": -0.06, "In4": -0.15, "In5": -0.06, "In6": -0.07}, "spin_polarisation_at_fermi_level_percent": 70, "list_of_orders": [{"order": "parallel spins", "energy_meV_per_magnetic_atom": 0}, {"order": "spins opposed in none of the In2–In4 pairs at 10.67 Å and all of the In2–In2 pairs at 12.83 Å", "energy_meV_per_magnetic_atom": 1.0}, {"order": "spins opposed in half of the In2–In4 pairs at 10.67 Å and all of the In2–In2 pairs at 12.83 Å (0.2 μB on only half of the In)", "energy_meV_per_magnetic_atom": 2.0}]}, "ground_state": {"method": "r²SCAN", "program": "dft", "energy_above_hull_meV_per_atom": 0}, "notes_on_the_results": {"notes": ["By their coarse meshes of k-points, the list's energies can be several meV off.", "The magnetic order is undecided, since the lowest states are too close to rank with confidence. One of them has opposed spins and no net moment, and the values are for another. DFT often gives a metal weak moments that the real one lacks, so this one's may not be real.", "This is the lowest state found from 16 collinear starts. The list's distances and energies, per magnetic atom, are from rougher runs with fewer k-points, on the structure relaxed from parallel spins. With the full k-points, and relaxed only where that promised a gain, the best other state lies 1.2 meV per magnetic atom higher. The list leaves out further states, from +2.7 up. The atoms that count as magnetic here are 4/11 of the In."]}}